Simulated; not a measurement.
{"material": "amorphous Si₅₈Al₂₃Mg₁₉ oxide", "family": "silicate, aluminate and oxynitride glasses", "design": {"Al": 23, "Mg": 19, "Sr": 0, "La": 0, "Y": 0, "Sc": 0, "Ta": 0, "Ti": 0, "nitrogen": 0}, "nominal_atomic_percent": {"Si": 21.52, "Al": 8.53, "Mg": 7.05, "O": 62.89}, "method": "One small cell of this glass, which a learned potential quenched from the melt. r²SCAN in the DFT code relaxed the atoms without spin, in a cell whose volume the potential had set, and HSE06 was run on the result. A gap lies between a cell's highest filled and lowest empty levels at Γ, so tail and defect states count. The formation energy is from the elements' crystals and O₂ and N₂ molecules, with no correction. The quench is many orders of magnitude faster than any real melt's, and the glass has no hydrogen or pores, so a deposited film may be denser or lighter. This composition may crystallise or unmix when it is really melted.", "check_against_measurements": "None of these values has been checked against measurements.", "atoms_in_the_cell": {"Al": 6, "Mg": 6, "O": 49, "Si": 17}, "shows_crystalline_order": false, "formation_energy_ev_per_atom": -2.976, "r2scan_gap_ev": 5.065, "hse06_gap_ev": 6.2, "relaxation": {"converged": true, "steps": 6, "energy_change_ev": -0.073, "largest_force_left_ev_per_angstrom": 0.043}, "structure_from_the_learned_potential": {"cubic_cell_side_angstrom": 10.201, "positions_angstrom": {"Al": [[10.068, 5.247, 1.77], [6.75, 6.709, 5.832], [0.88, 2.518, 1.153], [8.299, 1.216, 2.351], [2.332, 0.76, 9.092], [9.911, 6.898, 9.441]], "Mg": [[1.329, 3.865, 4.258], [4.199, 4.493, 5.348], [10.114, 10.029, 0.486], [1.772, 4.228, 8.486], [7.923, 4.282, 4.332], [4.502, 9.088, 9.618]], "O": [[0.862, 6.664, 1.889], [5.257, 5.948, 6.388], [4.037, 7.368, 8.438], [0.558, 3.335, 9.842], [9.248, 8.125, 3.075], [7.419, 2.178, 5.722], [9.762, 1.483, 1.456], [6.598, 8.889, 9.407], [2.684, 2.444, 8.401], [2.417, 9.172, 8.882], [4.213, 0.7, 8.885], [7.972, 5.408, 6.046], [0.251, 6.023, 5.695], [9.555, 5.372, 0.066], [7.337, 2.678, 2.54], [3.817, 9.311, 1.194], [5.055, 2.571, 6.963], [8.629, 5.565, 2.815], [2.136, 1.171, 0.769], [1.194, 9.288, 1.952], [9.174, 8.322, 0.044], [8.542, 9.903, 8.059], [7.683, 4.017, 9.676], [2.915, 0.614, 3.277], [9.615, 3.233, 4.738], [5.824, 4.477, 1.331], [7.741, 10.123, 1.275], [6.91, 8.029, 6.892], [5.703, 5.561, 9.053], [8.833, 2.317, 8.545], [1.451, 7.879, 4.188], [6.217, 0.267, 7.123], [5.058, 1.099, 4.84], [7.19, 7.525, 1.537], [5.174, 3.056, 9.507], [9.155, 6.931, 7.883], [4.656, 2.402, 2.555], [5.863, 4.236, 4.047], [2.173, 7.616, 6.629], [2.54, 5.498, 4.834], [0.867, 3.87, 2.288], [0.549, 0.609, 8.908], [3.396, 4.9, 7.715], [6.975, 7.119, 4.168], [8.764, 0.768, 3.97], [3.066, 2.911, 4.626], [9.907, 4.486, 7.791], [1.433, 6.703, 9.036], [9.87, 1.176, 6.38]], "Si": [[2.653, 10.137, 1.834], [1.681, 6.751, 5.339], [7.092, 9.283, 7.812], [9.349, 5.734, 6.85], [9.509, 1.0, 7.949], [3.906, 1.768, 3.867], [4.619, 5.905, 7.901], [7.968, 7.094, 2.926], [8.97, 1.801, 5.169], [5.903, 3.459, 2.608], [4.325, 2.252, 8.417], [2.412, 7.714, 8.231], [6.137, 4.278, 9.952], [5.982, 1.501, 6.116], [7.631, 8.716, 0.529], [9.254, 3.806, 9.23], [0.648, 7.959, 2.795]]}}, "structure_relaxed_by_dft": {"cubic_cell_side_angstrom": 10.201, "positions_angstrom": {"Al": [[10.095, 5.261, 1.772], [6.723, 6.711, 5.816], [0.882, 2.528, 1.143], [8.293, 1.226, 2.371], [2.344, 0.752, 9.092], [9.916, 6.887, 9.462]], "Mg": [[1.353, 3.835, 4.243], [4.195, 4.548, 5.262], [10.097, 10.067, 0.5], [1.753, 4.195, 8.447], [7.927, 4.273, 4.323], [4.497, 9.067, 9.648]], "O": [[0.864, 6.693, 1.883], [5.219, 5.957, 6.37], [4.033, 7.356, 8.454], [0.556, 3.317, 9.819], [9.232, 8.13, 3.061], [7.434, 2.178, 5.727], [9.756, 1.515, 1.474], [6.613, 8.885, 9.406], [2.693, 2.414, 8.377], [2.425, 9.175, 8.855], [4.223, 0.692, 8.941], [7.948, 5.415, 6.047], [0.209, 6.064, 5.734], [9.569, 5.355, 0.074], [7.35, 2.701, 2.585], [3.801, 9.306, 1.206], [5.064, 2.532, 6.982], [8.65, 5.566, 2.827], [2.121, 1.169, 0.768], [1.184, 9.311, 1.978], [9.198, 8.331, 0.054], [8.56, 9.893, 8.044], [7.678, 4.016, 9.676], [2.925, 0.639, 3.277], [9.623, 3.229, 4.723], [5.849, 4.487, 1.329], [7.779, 10.12, 1.269], [6.898, 8.017, 6.897], [5.705, 5.547, 9.026], [8.817, 2.291, 8.56], [1.427, 7.88, 4.203], [6.218, 0.249, 7.117], [5.111, 1.126, 4.81], [7.193, 7.505, 1.52], [5.146, 3.064, 9.528], [9.109, 6.909, 7.933], [4.677, 2.411, 2.539], [5.869, 4.253, 4.034], [2.193, 7.593, 6.624], [2.478, 5.483, 4.834], [0.886, 3.875, 2.279], [0.554, 0.611, 8.917], [3.37, 4.904, 7.72], [6.962, 7.115, 4.151], [8.773, 0.763, 3.981], [3.102, 2.918, 4.619], [9.884, 4.472, 7.782], [1.423, 6.723, 9.025], [9.892, 1.201, 6.388]], "Si": [[2.65, 10.148, 1.838], [1.644, 6.753, 5.351], [7.102, 9.275, 7.805], [9.308, 5.743, 6.874], [9.52, 0.997, 7.949], [3.94, 1.775, 3.855], [4.601, 5.895, 7.891], [7.968, 7.083, 2.922], [8.983, 1.802, 5.172], [5.914, 3.471, 2.608], [4.337, 2.227, 8.426], [2.414, 7.71, 8.221], [6.13, 4.281, 9.947], [6.001, 1.498, 6.117], [7.653, 8.707, 0.533], [9.241, 3.787, 9.217], [0.635, 7.974, 2.805]]}}, "run_times": ["a learned potential's quench at 7 K/ps in LAMMPS, 4 melts to a run, 4 runs (399 atoms): 3,526 to 3,599 s each on 4 vCPUs (AMD EPYC).", "a learned potential's quench of 6 small cells in LAMMPS (78 atoms): 188 s on 4 vCPUs (AMD EPYC).", "r²SCAN relaxation, 6 runs (78 to 81 atoms): 26 to 82 s each on 16 vCPUs (Intel Xeon).", "r²SCAN single point, 6 runs (78 to 81 atoms): 6 to 16 s each on 16 vCPUs (Intel Xeon).", "HSE06 single point, 6 runs (78 to 81 atoms): 19 to 39 s each on 16 vCPUs (Intel Xeon)."]}